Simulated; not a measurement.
{"formula": "WNi9In2", "space_group": "P4/mmm", "property": "plasma frequency and Fermi velocity", "method": {"name": "r²SCAN", "program": "The DFT code and BoltzTraP2 26.3.1", "known_error": "In our tests on 28 metals, its plasma frequencies missed the measured ones by 13% in the median and were mostly too high, most of all in the magnets Fe and FeSn, at 1.7 and 2.6 times the measured."}, "notes": ["BoltzTraP2 interpolated the bands from 355 irreducible k-points. The sums over the Fermi surface are at 300 K, without spin–orbit coupling. The plasma frequency is Drude's, unscreened. All electrons are taken to have one mean free path λ, which isn't calculated. Correlations that make electrons heavier are left out."], "values": {"plasma_frequency_eV": 2.19, "rms_fermi_velocity_1e5_m_per_s": 3.21, "resistivity_times_mean_free_path_1e-16_ohm_m2": 35.9, "lowest_plasma_frequency_eV": 1.57, "highest_plasma_frequency_eV": 2.45, "resistivity_times_mean_free_path_along_best_axis_1e-16_ohm_m2": 28.9, "resistivity_times_mean_free_path_along_worst_axis_1e-16_ohm_m2": 69.4}, "structure": {"cell": {"a": 3.659, "c": 10.972}, "sites": [["W", "1a", 0, 0, 0], ["Ni", "1c", 0.5, 0.5, 0], ["Ni", "2e", 0, 0.5, 0.5], ["Ni", "2h", 0.5, 0.5, 0.3284], ["Ni", "4i", 0, 0.5, 0.1547], ["In", "2g", 0, 0, 0.3321]], "relaxed_in": "r²SCAN", "starting_structure": "a guess, made by putting other elements into a structure that a learned potential had relaxed, and scaling its cell"}, "ground_state": {"method": "r²SCAN", "program": "dft", "energy_above_hull_meV_per_atom": 26, "magnetic_order": "none"}, "notes_on_the_results": {"notes": ["The plasma frequency is 2.45 eV in the ab plane and 1.57 along c, with a root mean square of 2.19. On their own k-mesh, these sums have 0.22 states per eV and atom at the Fermi level.", "The resistivity times λ is 28.9 × 10⁻¹⁶ Ω m² in the ab plane and 69.4 along c, with a harmonic mean of 35.9."]}, "run_times": {"this_property": ["r²SCAN single point with band energies (12 atoms, 288 k-points, bands at 60 k-points): 54 s on 4 vCPUs (Intel Xeon).", "r²SCAN single point with band energies, 4 runs (12 atoms, 288 k-points): from 21 s (bands at 140 k-points) to 37 s (bands at 355 k-points) on 16 vCPUs (Intel Xeon), summing to 1.9 min.", "BoltzTraP2, band interpolation and Boltzmann transport, 3 runs (12 atoms, 9 bands): from 4 s (60 irreducible k-points) to 6 s (355 irreducible k-points) on 4 vCPUs (AMD EPYC), summing to 15 s.", "Together these used 36 vCPU-minutes."]}}